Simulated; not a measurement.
{"series": "Adsorption of the hydrides of group 15 on Mo(110), with half a layer of O in threefold hollows (2×1)", "what_changes": "the element", "about": "These values are gathered from the members' own records, and the series may have further members that aren't given here. A pair of members is compared in the methods that have both. The methods disagree on it if two put it in opposite orders, each by more than any stated margin, and it's otherwise too close to tell if one is within that margin. Signs are counted likewise. A percentage is null where the mean size is within the margin. Agreement between methods doesn't show that they're right.", "quantities": [{"quantity": "adsorption energy, in eV", "methods_and_checks": ["Plane-wave PAW DFT, with one adsorbate in a periodic slab's cell. A learned potential proposed the poses, r²SCAN+rVV10 relaxed the best, and the other functionals took its lowest structure, which they relaxed again on metals and left as it was elsewhere, so another form may be lower in them. Each value is for the lowest structure found in which the adsorbate stays whole, counted from the clean slab and the free adsorbate, and is negative for binding. A member that reacted in every start, or in effect in its lowest structure, is missing. Reactions weren't searched for and no barrier was calculated, so a member with no remark on a lower product may be only metastable too. Members can also differ in their cell, as each one's coverage shows, and unlike surfaces in their slab's thickness and in how fully they're ended."], "members": [{"member": "NH3", "note": "0.9 per nm²; N bonded to the surface's Mo at 2.30 Å; its class is unchecked against measurements", "r²SCAN+rVV10": -1.19, "rev-vdW-DF2": -1.1, "vdW-DF2": -0.89, "RPBE": -0.57}, {"member": "PH3", "note": "0.9 per nm²; P bonded to the surface's Mo at 2.50 Å; its class is unchecked against measurements", "r²SCAN+rVV10": -1.16, "rev-vdW-DF2": -1.07, "vdW-DF2": -0.7, "RPBE": -0.47}, {"member": "AsH3", "note": "0.9 per nm²; As bonded to the surface's Mo at 2.64 Å; the search also met a lower product of a reaction, at -2.09 eV in r²SCAN+rVV10; its class is unchecked against measurements", "r²SCAN+rVV10": -0.89, "rev-vdW-DF2": -0.79, "vdW-DF2": -0.45, "RPBE": -0.2}], "agreement": {"margin": 0.05, "all methods": {"on_each_member's_sign": {"agree": 3, "disagree": 0}, "on_each_pair's_order": {"agree": 2, "disagree": 0, "too_close_to_tell": 1}}, "rev-vdW-DF2 against r²SCAN+rVV10": {"on_each_member's_sign": {"agree": 3, "disagree": 0}, "on_each_pair's_order": {"agree": 2, "disagree": 0, "too_close_to_tell": 1}, "mean_difference": 0.0933, "mean_absolute_difference_as_percent_of_the_mean_size": 8.6, "mean_absolute_difference_in_changes_between_members_as_percent_of_their_mean_size": 3.3}, "vdW-DF2 against r²SCAN+rVV10": {"on_each_member's_sign": {"agree": 3, "disagree": 0}, "on_each_pair's_order": {"agree": 2, "disagree": 0, "too_close_to_tell": 1}, "mean_difference": 0.4, "mean_absolute_difference_as_percent_of_the_mean_size": 37.0, "mean_absolute_difference_in_changes_between_members_as_percent_of_their_mean_size": 53.3}, "RPBE against r²SCAN+rVV10": {"on_each_member's_sign": {"agree": 3, "disagree": 0}, "on_each_pair's_order": {"agree": 2, "disagree": 0, "too_close_to_tell": 1}, "mean_difference": 0.667, "mean_absolute_difference_as_percent_of_the_mean_size": 61.7, "mean_absolute_difference_in_changes_between_members_as_percent_of_their_mean_size": 23.3}}}]}